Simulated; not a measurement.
{"property": "segregation of a dopant, solute or vacancy to a planar fault", "host": "Pt", "host_structure": "fcc", "fault": "top of the slip by 1/6[1 1 -2] on (1 1 1)", "guest": "Fe on a site of Pt", "series": ["Guests on sites of Pt at the top of the slip by 1/6[1 1 -2] on (1 1 1) in fcc Pt"], "definition": "A segregation energy is that of the cell with the guest at a site, less that with it at the reference, 10.3 Å from the fault's middle. A negative one means that the fault binds the guest. The crystal has slipped by 0.88 of the vector, where its energy is highest, so a negative one lowers the barrier to slip.", "method": "r²SCAN, with plane waves and PAW, in a fixed periodic cell of 120 sites, in which the faults lie 23 Å apart and the guest 9.7 Å from its images. The learned potential PET-MAD, which knows no charge, relaxed 15 starts, with the guest or its neighbours pushed off each site. r²SCAN relaxed every atom, from each ideal site, keeping each start's symmetry, with each atomic plane's centre held sideways. The plane waves faded out smoothly about a cutoff of 570 eV, with Gaussian smearing of 0.2 eV, and energies are taken to zero width. It was relaxed on 4×4×1 k-points, and its energy is on 7×7×2. The DFT code's search for lower electronic states ran on each final structure, on the coarser mesh, and included magnetic ones. PBEsol and RPBE repeated the main sites as single points on r²SCAN's structures, at 390 and 390 eV. The structures were scaled by 0.994 for PBEsol and 1.013 for RPBE, which brings the pure host to that functional's own volume. There is no spin–orbit coupling, and no vibration or temperature. Neighbours are listed out to 3.40 Å, or to 1.22 times the nearest one's distance if that is more.", "known_errors": "These segregation energies haven't been checked against measurements. Wider or longer cells, or denser k-meshes, moved the energies of ten substitutional solutes in nonmagnetic elemental metals by 0.005 eV (5%) on average, and at most by 0.02. Larger cells weren't tried in compounds. A search with three times the starts and no symmetry changed one of 13 cases drawn at random, none of them an interstitial, by over 0.01 eV. That was Ni in TiN, by 0.06, which can leave its site in several directions. A metal's expansion is an estimate, corrected by the finer mesh's stress and a guessed stiffness, and can differ by 0.05 Å from its relaxed structure's.", "doubts": ["Some of these results are doubtful; see the notes after them."], "segregation_energy_on_the_site_nearest_the_fault's_middle_eV": {"r2SCAN": 0.053, "PBEsol": 0.031, "RPBE": 0.028}, "agreement": "The methods agree on the sign. They span 0.025, or 67% of their mean size.", "lowest_site_near_the_fault": {"height_ang": -5.74, "segregation_energy_eV": {"r2SCAN": -0.034, "PBEsol": -0.027, "RPBE": -0.027}}, "sites": [{"height_ang": -1.17, "segregation_energy_eV": {"r2SCAN": 0.053, "PBEsol": 0.031, "RPBE": 0.028}, "r2SCAN": {"without_the_guest": {"neighbours_ang": "8 Pt at 2.787, 3 Pt at 2.806, 1 Pt at 2.950", "bader_charge_e": -0.01}, "neighbours_ang": "2 Pt at 2.720, 2 Pt at 2.732, 2 Pt at 2.747, 2 Pt at 2.753, 3 Pt at 2.760, 1 Pt at 2.886", "move_off_the_site_ang": 0.03, "bader_charge_e": 1.06, "moment_muB": 3.52, "segregation_on_the_coarser_mesh_eV": 0.063}}, {"height_ang": -3.47, "segregation_energy_eV": {"r2SCAN": -0.03, "PBEsol": -0.027, "RPBE": -0.028}, "r2SCAN": {"without_the_guest": {"neighbours_ang": "3 Pt at 2.782, 6 Pt at 2.787, 3 Pt at 2.806", "bader_charge_e": 0.01}, "neighbours_ang": "3 Pt at 2.735, 2 Pt at 2.742, 6 Pt at 2.749, 1 Pt at 2.754", "move_off_the_site_ang": 0.04, "bader_charge_e": 1.07, "moment_muB": 3.52, "segregation_on_the_coarser_mesh_eV": -0.029}}, {"height_ang": -5.74, "segregation_energy_eV": {"r2SCAN": -0.034, "PBEsol": -0.027, "RPBE": -0.027}, "r2SCAN": {"without_the_guest": {"neighbours_ang": "6 Pt at 2.784, 6 Pt at 2.787", "bader_charge_e": 0.0}, "neighbours_ang": "3 Pt at 2.723, 3 Pt at 2.735, 6 Pt at 2.745", "move_off_the_site_ang": 0.01, "bader_charge_e": 1.07, "moment_muB": 3.51, "segregation_on_the_coarser_mesh_eV": -0.038}}, {"height_ang": -8.01, "segregation_energy_eV": {"r2SCAN": -0.013}, "r2SCAN": {"without_the_guest": {"neighbours_ang": "12 Pt at 2.786", "bader_charge_e": 0.0}, "neighbours_ang": "6 Pt at 2.731, 4 Pt at 2.744, 2 Pt at 2.748", "move_off_the_site_ang": 0.01, "bader_charge_e": 1.06, "moment_muB": 3.51, "segregation_on_the_coarser_mesh_eV": -0.019}}, {"height_ang": -10.29, "role": "the reference", "stands_at_eV": 0.0, "r2SCAN": {"without_the_guest": {"neighbours_ang": "12 Pt at 2.787", "bader_charge_e": 0.0}, "neighbours_ang": "5 Pt at 2.732, 1 Pt at 2.735, 5 Pt at 2.745, 1 Pt at 2.749", "move_off_the_site_ang": 0.0, "bader_charge_e": 1.06, "moment_muB": 3.51}}], "change_in_the_fault's_energy_for_each_percent_of_those_sites_mJ_per_m2": {"about": "It's an estimate for dilute guests spread at random, with no segregation. One part sums the energies on the 6 atomic planes of Pt nearest the fault, and is uncertain by about 1.9, from the reference alone. The other is from the fault's own stress, as each per cent changes the lattice by −0.047%, taken as alike along all axes.", "r2SCAN": -2.6, "its_parts": {"from_the_sites": -0.5, "from_the_lattice": -2.0}}, "relaxation_volume_at_the_reference_from_the_cell's_pressure_r2SCAN_ang3": -2.2, "clean_fault_r2SCAN": {"energy_mJ_per_m2": 338, "expansion_along_the_normal_ang": 0.09, "volume_for_each_site_ang3": 15.37}, "perfect_crystal_r2SCAN": {"space_group": "Fm-3m (225)", "unstrained_cell_to_which_the_indices_refer": {"a_ang": 3.942, "b_ang": 3.942, "c_ang": 3.942, "alpha": 90.0, "beta": 90.0, "gamma": 90.0}, "bulk_modulus_at_fixed_shape_and_sites_GPa": 271}, "structures_r2SCAN": {"about": "The atoms are those nearest the guest, in Å from it, with z along the fault's normal.", "cell_ang": [[8.361, -4.827, 0.0], [0.0, 9.655, 0.0], [-0.167, 1.513, 22.847]], "at_a_height_of_-1.17_ang": ["Fe 0.000 0.000 0.000", "Pt -0.140 1.514 2.255", "Pt 1.244 -0.883 2.253", "Pt -2.731 0.017 -0.027", "Pt -1.347 -2.378 -0.029", "Pt -1.366 2.381 -0.023", "Pt 1.382 -2.377 -0.027", "Pt -1.355 -0.786 -2.264", "Pt 1.392 2.376 -0.012", "Pt 0.016 1.587 -2.256", "Pt 2.759 0.013 -0.014", "Pt 1.384 -0.784 -2.257", "Pt -1.537 -0.891 2.274", "Pt 2.653 1.529 2.315", "Pt -2.795 1.628 -2.320", "Pt 0.015 -3.240 -2.321", "Pt 2.824 1.628 -2.313", "Pt -2.953 1.516 2.306", "Pt -0.160 -3.320 2.305", "Pt -0.148 -0.089 4.577", "Pt 1.240 3.930 2.308", "Pt 4.025 -0.895 2.307", "Pt -4.154 -2.401 -0.031", "Pt -1.555 3.915 2.302", "Pt 2.616 -3.308 2.300", "Pt -4.148 -0.784 -2.323", "Pt -2.751 -3.204 -2.323", "Pt -1.378 0.811 -4.553", "Pt -4.173 2.426 -0.031", "Pt 0.016 -1.603 -4.555"], "at_the_reference": ["Fe 0.000 0.000 0.000", "Pt -0.001 1.579 -2.227", "Pt 1.369 0.787 2.230", "Pt 1.369 -0.794 -2.228", "Pt -1.370 0.787 2.230", "Pt -1.370 -0.794 -2.228", "Pt -0.001 -1.585 2.229", "Pt 1.372 2.376 0.003", "Pt 2.744 -0.003 0.001", "Pt -1.373 2.375 0.003", "Pt -2.745 -0.003 0.002", "Pt 1.372 -2.381 0.001", "Pt -1.374 -2.381 0.001", "Pt 2.806 1.619 -2.271", "Pt -2.807 1.619 -2.271", "Pt 0.000 3.241 2.274", "Pt -0.001 -3.245 -2.271", "Pt 2.808 -1.624 2.274", "Pt -2.809 -1.624 2.274", "Pt -0.001 1.607 4.520", "Pt 1.393 0.803 -4.520", "Pt -1.394 -0.808 4.519", "Pt 1.393 -0.807 4.519", "Pt -1.394 0.802 -4.519", "Pt -0.001 -1.612 -4.520", "Pt -1.399 3.997 -2.265", "Pt 4.161 0.787 2.267", "Pt 2.764 3.208 2.268", "Pt 4.162 -0.791 -2.266", "Pt -4.162 0.787 2.268"]}, "notes_on_the_results": {"doubts": ["r²SCAN magnetised the whole cell, though the host isn't a magnet."]}, "run_times": ["r²SCAN relaxation of the perfect crystal, in the DFT code (1 atoms): 16 s on 8 vCPUs (AMD EPYC).", "r²SCAN single points of the perfect crystal, in the DFT code (10 atoms): 279 s on 8 vCPUs (AMD EPYC).", "r²SCAN relaxations and single points along a slip, in the DFT code, 2 runs (10 atoms): 552 to 7,448 s each on 16 vCPUs (Intel Xeon, Intel Xeon 6975P-C).", "a search of a guest's sites and forms on the learned potential PET-MAD (120 atoms): 42 s on 16 vCPUs (AMD EPYC).", "r²SCAN runs of the wide cell without a guest, in the DFT code, 2 runs (120 atoms): 397 to 2,115 s each on 16 vCPUs (AMD EPYC 9755, Intel Xeon 6975P-C).", "r²SCAN relaxation and single point of a guest at one site, in the DFT code, 5 runs (120 atoms): 157 to 166 s each on one H100.", "PBEsol search for the perfect crystal's volume, in the DFT code (1 atoms): 5 s on 8 vCPUs (AMD EPYC).", "PBEsol single points on r²SCAN's structures, in the DFT code, 4 runs (120 atoms): 40 to 42 s each on one H100.", "RPBE search for the perfect crystal's volume, in the DFT code (1 atoms): 5 s on 8 vCPUs (AMD EPYC).", "RPBE single points on r²SCAN's structures, in the DFT code, 4 runs (120 atoms): 45 to 48 s each on one H100."]}